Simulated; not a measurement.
{"formula": "YMg4Ag", "space_group": "P-62m", "property": "plasma frequency and Fermi velocity", "method": {"name": "r²SCAN", "program": "The DFT code and BoltzTraP2 26.3.1", "known_error": "In our tests on 28 metals, its plasma frequencies missed the measured ones by 13% in the median and were mostly too high, most of all in the magnets Fe and FeSn, at 1.7 and 2.6 times the measured."}, "notes": ["BoltzTraP2 interpolated the bands from 315 irreducible k-points. The sums over the Fermi surface are at 300 K, without spin–orbit coupling. The plasma frequency is Drude's, unscreened. All electrons are taken to have one mean free path λ, which isn't calculated. Correlations that make electrons heavier are left out."], "values": {"plasma_frequency_eV": 3.62, "rms_fermi_velocity_1e5_m_per_s": 4.28, "resistivity_times_mean_free_path_1e-16_ohm_m2": 17.9, "lowest_plasma_frequency_eV": 2.98, "highest_plasma_frequency_eV": 4.64, "resistivity_times_mean_free_path_along_best_axis_1e-16_ohm_m2": 11.2, "resistivity_times_mean_free_path_along_worst_axis_1e-16_ohm_m2": 25.6}, "structure": {"cell": {"a": 10.151, "c": 4.598}, "sites": [["Y", "3f", 0.4021, 0, 0], ["Mg", "3f", 0.7359, 0, 0], ["Mg", "3g", 0.1708, 0, 0.5], ["Mg", "6k", 0.1786, 0.6991, 0.5], ["Ag", "1a", 0, 0, 0], ["Ag", "2c", "1/3", "2/3", 0]], "relaxed_in": "r²SCAN", "starting_structure": "a guess, made by putting other elements into another crystal's structure, and relaxing or resizing it with learned potentials"}, "ground_state": {"method": "r²SCAN", "program": "dft", "energy_above_hull_meV_per_atom": 0, "magnetic_order": "none"}, "notes_on_the_results": {"notes": ["The plasma frequency is 2.98 eV in the ab plane and 4.64 along c, with a root mean square of 3.62. On their own k-mesh, these sums have 0.62 states per eV and atom at the Fermi level.", "The resistivity times λ is 25.6 × 10⁻¹⁶ Ω m² in the ab plane and 11.2 along c, with a harmonic mean of 17.9."]}, "run_times": {"this_property": ["r²SCAN single point with band energies, 7 runs (18 atoms, 144 k-points): from 15 s (bands at 30 k-points) to 57 s (bands at 320 k-points) on 16 vCPUs (AMD EPYC), summing to 4.6 min.", "BoltzTraP2, band interpolation and Boltzmann transport, 4 runs (18 atoms, 10 bands): from 4 s (30 irreducible k-points) to 6 s (315 irreducible k-points) on 4 vCPUs (AMD EPYC), summing to 19 s.", "Together these used 75 vCPU-minutes."]}}